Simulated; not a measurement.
{"formula": "Nb2PdSe5", "space_group": "C2/m", "property": "plasma frequency and Fermi velocity", "method": {"name": "r²SCAN", "program": "The DFT code and BoltzTraP2 26.3.1", "known_error": "In our tests on 28 metals, its plasma frequencies missed the measured ones by 13% in the median and were mostly too high, most of all in the magnets Fe and FeSn, at 1.7 and 2.6 times the measured."}, "notes": ["BoltzTraP2 interpolated the bands from 476 irreducible k-points. The sums over the Fermi surface are at 300 K, without spin–orbit coupling. The plasma frequency is Drude's, unscreened. All electrons are taken to have one mean free path λ, which isn't calculated. Correlations that make electrons heavier are left out."], "values": {"plasma_frequency_eV": 1.06, "rms_fermi_velocity_1e5_m_per_s": 1.67, "resistivity_times_mean_free_path_1e-16_ohm_m2": 85.7, "lowest_plasma_frequency_eV": 0.87, "highest_plasma_frequency_eV": 1.21, "resistivity_times_mean_free_path_along_best_axis_1e-16_ohm_m2": 69.7, "resistivity_times_mean_free_path_along_worst_axis_1e-16_ohm_m2": 111}, "structure": {"cell": {"a": 13.077, "b": 3.436, "c": 15.946, "beta": 103.34}, "sites": [["Pd", "2a", 0, 0, 0], ["Pd", "2c", 0, 0, 0.5], ["Nb", "4i", 0.1473, 0, 0.3754], ["Nb", "4i", 0.4266, 0, 0.8187], ["Se", "4i", 0.0758, 0, 0.8733], ["Se", "4i", 0.1703, 0, 0.1045], ["Se", "4i", 0.2532, 0, 0.7004], ["Se", "4i", 0.3519, 0, 0.4924], ["Se", "4i", 0.4973, 0, 0.3171]], "relaxed_in": "r²SCAN", "starting_structure": "a guess, made by putting other elements into another crystal's structure, and relaxing or resizing it with learned potentials"}, "ground_state": {"method": "r²SCAN", "program": "dft", "energy_above_hull_meV_per_atom": 9, "magnetic_order": "none"}, "notes_on_the_results": {"notes": ["The plasma frequency is 1.21 eV at 7° from a, 1.08 along b and 0.87 at 7° from the normal to the ab plane, with a root mean square of 1.06. On their own k-mesh, these sums have 0.34 states per eV and atom at the Fermi level.", "The resistivity times λ is 69.7 × 10⁻¹⁶ Ω m² along b, 86.1 at 5° from [10−1] and 111 at 7° from [101], with a harmonic mean of 85.7."]}, "run_times": {"this_property": ["r²SCAN single point with band energies, 5 runs (16 atoms, 144 k-points): from 36 s (bands at 62 k-points) to 2.4 min (bands at 476 k-points) on 16 vCPUs (Intel Xeon), summing to 7.2 min.", "BoltzTraP2, band interpolation and Boltzmann transport, 3 runs (16 atoms): from 2 s (5 bands, 62 irreducible k-points) to 3 s (6 bands, 476 irreducible k-points) on 4 vCPUs (AMD EPYC), summing to 7 s.", "Together these used 1.9 vCPU-hours."]}}